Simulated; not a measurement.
{"formula": "FrK3S2", "space_group": "Pmc2_1", "property": "effective masses", "method": {"name": "r²SCAN+rVV10 without spin–orbit coupling or phonons, as the bare bands' conductivity masses, averaged over each edge's carriers at 300 K", "program": "The DFT code and BoltzTraP2 26.3.1"}, "notes": ["A carrier's mass is the harmonic mean over directions.", "The distance to the next band is the least at one k-point, among the states within 0.1 eV of the edge.", "A density-of-states mass gives the effective density of states at 300 K, and can lie under the conductivity mass where a band isn't parabolic.", "Spin–orbit coupling on its heavy atoms can change the masses markedly.", "Coordinates of k are in the reciprocal axes of the conventional cell.", "The remaining notes are on the crystal's structure and ground state.", "Nearly all the compounds of Fr from which the hull is built are copies of like elements' compounds, so a missing competing phase is likelier than usual.", "The gap in r²SCAN+rVV10 is typically 20 to 30% too narrow, by our tests."], "caution": "Some of these results are doubtful; see the notes after them.", "values": {"electron_mass_mₑ": 0.31, "electron_masses_by_direction_mₑ": {"along c": 0.3, "along a": 0.31, "along b": 0.32}, "electron_density_of_states_mass_mₑ": 0.3, "effective_density_of_conduction_states_at_300_K_per_cm3": 4.2e+18, "conduction_bottom_at": "Γ", "distance_to_the_next_conduction_band_eV": 1.01, "hole_mass_mₑ": 3.0, "hole_masses_by_direction_mₑ": {"along c": 2.4, "along a": 2.8, "along b": 4.5}, "hole_density_of_states_mass_mₑ": 2.6, "effective_density_of_valence_states_at_300_K_per_cm3": 1.1e+20, "valence_top_at": "zone-boundary point k = (0.5, 0, 0)", "distance_to_the_next_valence_band_eV": 0.08}, "structure": {"cell": {"a": 5.043, "b": 9.419, "c": 8.272}, "sites": [["Fr", "2a", 0, 0.0702, 0], ["K", "2a", 0, 0.3293, 0.3762], ["K", "2b", 0.5, 0.1776, 0.6724], ["K", "2b", 0.5, 0.4322, 0.0489], ["S", "2a", 0, 0.366, 0.7526], ["S", "2b", 0.5, 0.1547, 0.2879]], "relaxed_in": "r²SCAN+rVV10", "starting_structure": "a guess, made by putting other elements into another crystal's structure, with its cell estimated from like compounds, by learned potentials and a fit to DFT's volumes"}, "ground_state": {"method": "r²SCAN+rVV10", "program": "dft", "energy_above_hull_meV_per_atom": 20, "magnetic_order": "none"}, "notes_on_the_results": {"on_the_method": {"known_error": "We have no test on bands as narrow as its holes', whose masses depend strongly on the functional, and whose real carriers often hop as small polarons, while in our tests the electrons' masses of 12 semiconductors were 8% off HSE06's."}}, "run_times": {"this_property": ["r²SCAN+rVV10 single point with band energies, 6 runs (12 atoms, 24 k-points): from 20 s (bands at 36 k-points) to 1.8 min (bands at 320 k-points) on 16 vCPUs (Intel Xeon), summing to 6.8 min.", "BoltzTraP2, band interpolation and Boltzmann transport (12 atoms, 9 bands, 488 irreducible k-points): 11 s on 4 vCPUs (AMD EPYC).", "Together these used 1.8 vCPU-hours."]}}